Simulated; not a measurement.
{"formula": "Gd2GeAt2", "space_group": "P-3m1", "property": "altermagnetism and spin splitting", "method": {"name": "r²SCAN+rVV10", "program": "dft", "known_error": "Its classing of a given order agreed with a second analysis for all 137 antiferromagnets in our tests, so it is as sure as the calculated order and structure."}, "notes": ["These values belong to the calculated collinear order, which may well not be the real one, and another order would have others.", "In the calculated order, spins are opposed in all of the Gd–Gd pairs at 3.99 Å and in none at 4.29 Å. The real crystal's pattern can be another.", "The values leave out spin–orbit coupling.", "The remaining notes are on the crystal's structure and ground state.", "Nearly all the compounds of At from which the hull is built are copies of like elements' compounds, so a missing competing phase is likelier than usual.", "Spin–orbit coupling, left out unless a result names it, is strong in At. In our r²SCAN tests it raised four astatides' formation energies by 0.2 eV per At atom, lowered KAtF₄'s by as much, and narrowed the astatides' gaps by up to 0.9 eV.", "With spin–orbit coupling a gap in r²SCAN+rVV10 is usually too narrow, so it needn't be nearer the real one than the gap without.", "r²SCAN+rVV10 can choose the wrong magnetic order, or give one to a crystal that really has none."], "caution": "The crystal's structure or ground state is in some doubt; see the notes after the results.", "values": {"is_altermagnet": false, "largest_spin_moment_within_a_sphere_μB": 7.06}, "structure": {"cell": {"a": 4.287, "c": 10.907}, "sites": [["Gd", "2d", "1/3", "2/3", 0.1436], ["Ge", "1a", 0, 0, 0], ["At", "2d", "1/3", "2/3", 0.6614]], "relaxed_in": "r²SCAN+rVV10", "starting_structure": "a guess, made by putting other elements into another crystal's structure, with its cell estimated from like compounds, by learned potentials and a fit to DFT's volumes"}, "ground_state": {"method": "r²SCAN+rVV10", "program": "dft", "energy_above_hull_meV_per_atom": 0, "magnetic_order": "antiferromagnetic"}, "notes_on_the_results": {"notes": ["It isn't an altermagnet, since an inversion takes one spin's atoms to the other's, which makes the two spins' bands the same at every k-point. None of the orders that were searched is one.", "The remaining notes are on the crystal's structure and ground state.", "In r²SCAN+rVV10, a gap as narrow as this crystal's is often half the real one, or less."]}}